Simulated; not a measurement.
{"material": "Amm2 BaTiO₃(100) on P6₃/mmc WSe₂(0001)", "family": "junctions of semiconductors and insulators", "design": {"substrate": "WSe2", "film": "BaTiO3 Amm2", "fit": 1}, "method": "One abrupt interface between two stoichiometric slabs in vacuum, at 0 K, with the film strained to the substrate. The bulk runs that line the slabs up are on that build too, but HSE06's edges are from an earlier one, and keep the places that they have there against the middle of r²SCAN+rVV10's gap. Indices are on the axes of each space group's standard setting. Each crystal was relaxed beforehand in r²SCAN+rVV10 in VASP. The learned potential PET-MAD ranked its faces and endings, and with D3 chose the arrangement, and but for magnetic metals and some other magnets set the film's thinning and inner displacements and each slab's far face, which DFT at first holds as they are. On earlier builds of our DFT code (PAW, 480 eV, dipole correction), r²SCAN+rVV10 first relaxed up to 6 Å on each side of the interface, and the same atoms of each slab alone, for up to three pairs of endings. The reported pair is the one that then had the highest work of separation less the cost of its two cuts, which is the potential's less what the bare slabs gain in DFT. Our DFT code's own optimiser moved every atom of the film, in the joined cell and alone, and the substrate's outer layers in the joined cell. The bare substrate stayed as it was. Band edges are those of the unstrained bulk crystals in HSE06, plus any spin–orbit shift, lined up by the atoms' potentials in each slab's middle, and followed to the interface along any field there. The spin–orbit shifts of WSe₂ and BaTiO₃ are from r²SCAN in VASP.", "check_against_measurements": {"summary": "The valence offsets were compared with published measurements on 103 pairs, whatever face was measured, and the conduction offsets on 40, many of them derived from measured gaps. They were 0.91 and 0.93 eV off (root mean square). Half of the valence offsets were within 0.38 eV, but 19 missed by over 1 eV, and the worst by 3.9 eV. Sorted afterwards, those with a face that is said to be made neutral by a partly filled plane, or with a warning of a field, did no better than predicting no change, and those with a gap of over 6 eV were about 1.2 eV off. The work and the dipole are unchecked. About a fifth of the library was added after this comparison: most of its magnets, ordered alloys and semimetals, every crystal of over 24 atoms, and those with Pr, Nd or a noble gas.", "properties": {"valence offset": {"bar": "missed, with a mean error in a change of 0.92 eV, against a bar of 0.35 and 1.76 for predicting no change", "least_change_taken_as_resolved": "0.95 eV"}, "conduction offset": {"bar": "missed, with a mean error in a change of 0.70 eV, against a bar of 0.35 and 1.42 for predicting no change", "least_change_taken_as_resolved": "0.95 eV"}}}, "warnings": ["Nothing tests how far the two crystals would react in time, or whether this interface could be grown. Other faces, endings or oxygen contents can give very different values."], "caution": "Some of these results are doubtful; see the notes after them.", "substrate": {"formula": "WSe2", "space_group": "P6_3/mmc", "lattice_lengths_A": [3.299, 3.299, 13.083], "face": "(0001)", "cells_in_the_ending": 1, "outer_planes_before_relaxing": "Se, W at 1.7 Å", "on_the_relaxed_bare_face": "each element's outermost atom lies at a depth of 0.0 Å for Se and 1.7 Å for W", "hse06_gap_eV": 1.4, "r2scan_rvv10_gap_without_spin_orbit_coupling_eV": 1.12, "spin_orbit_coupling_included": true, "bare_ionisation_energy_eV": 5.11, "bare_electron_affinity_eV": 3.72}, "film": {"formula": "BaTiO3", "space_group": "Amm2", "lattice_lengths_A": [3.972, 5.668, 5.683], "face": "(100)", "cells_in_the_ending": 1, "outer_planes_before_relaxing": "TiO₂, BaO at 2.0 Å", "on_the_relaxed_bare_face": "each element's outermost atom lies at a depth of 0.0 Å for O, 0.1 Å for Ti and 1.9 Å for Ba", "note": "The lattice lengths are the unstrained crystal's, and the bare levels the strained film's.", "hse06_gap_eV": 3.52, "r2scan_rvv10_gap_without_spin_orbit_coupling_eV": 2.44, "spin_orbit_coupling_included": true, "bare_ionisation_energy_eV": 7.46, "bare_electron_affinity_eV": 3.95}, "fit": "3 cells of BaTiO₃(100) on 5 of WSe₂(0001), with [001] along [1-100], in 47.1 Å² and 135 atoms; the film is strained by +0.5% and −3.0% in the plane, and started at +2.2% along its normal", "values": {"valence_offset_eV": -2.01, "conduction_offset_eV": 0.11, "work_of_separation_J_per_m2": 0.5, "shortest_distance_across_A": 2.92, "interface_dipole_eV": 0.34, "alignment": "between types I and II, as the two conduction edges are nearly level"}, "standard_errors": {}, "definitions": {"valence_offset_eV": "The film's valence edge less the substrate's.", "conduction_offset_eV": "The film's conduction edge less the substrate's.", "work_of_separation_J_per_m2": "The energy to part the interface into two relaxed slabs, with the film still strained.", "shortest_distance_across_A": "The shortest distance between an atom of the substrate and one of the film.", "interface_dipole_eV": "How far joining raises the film's levels against the substrate's, from where a common vacuum level puts them."}, "search": ["the learned potential PET-MAD, with D3's dispersion, relaxed 32 placings of 2 pairs of endings, and has a work of separation of 0.59 J/m² for this one", "WSe₂ ends, before relaxing and in one cell of its face, in Se, W at 1.7 Å", "BaTiO₃ ends, before relaxing and in one cell of its face, in TiO₂, BaO at 2.0 Å"], "other_endings": ["ranked 0.25 J/m² behind, while the films were nearly rigid, was the pair with BaTiO₃ ending in BaO, TiO₂ at 2.0 Å", "only the first pair of endings had its film freed, so the others' values aren't given"], "bonding": "shortest distance across 2.92 Å (Ti–Se, the film's atom first); contacts within 1.17 times their covalent radii and 0.7 Å of both atoms' shortest: Ti–Se 6.4 per nm² at 2.92–3.17 Å", "structure": {"cell_A": [[0.0, 5.715, 0.0], [-8.248, -2.857, 0.0], [0.0, 0.0, 57.6]], "symbols": "Se W Se Se W Se Se W Se Se W Se Se W Se Se W Se Se W Se Se W Se Se W Se Se W Se Se W Se Se W Se Se W Se Se W Se Se W Se Se W Se Se W Se Se W Se Se W Se Se W Se Ba O Ti O O Ba O Ti O O Ba O Ti O O Ba O Ti O O Ba O Ti O O Ba O Ti O O Ba O Ti O O Ba O Ti O O Ba O Ti O O Ba O Ti O O Ba O Ti O O Ba O Ti O O Ba O Ti O O Ba O Ti O O Ba O Ti O O", "substrate_atoms": 60, "positions_from_the_learned_potential_A": [[-4.94, 0.95, 6.78], [-6.59, 1.9, 8.44], [-4.95, 0.95, 10.11], [-6.6, 1.9, 13.42], [-4.95, 0.95, 15.09], [-6.6, 1.9, 16.75], [-4.95, 0.95, 19.96], [-6.6, 1.9, 21.63], [-4.95, 0.95, 23.3], [-6.6, -0.01, 26.49], [-4.96, -0.95, 28.15], [-6.59, -0.0, 29.82], [-1.64, 0.95, 6.78], [-3.3, 1.9, 8.44], [-1.65, 0.95, 10.11], [-3.3, 1.9, 13.42], [-1.65, 0.95, 15.09], [-3.3, 1.9, 16.75], [-1.65, 0.95, 19.96], [-3.3, 1.9, 21.63], [-1.65, 0.95, 23.3], [-3.3, -0.0, 26.51], [-1.64, 4.76, 28.16], [-3.31, -0.01, 29.81], [-3.29, 3.8, 6.78], [-4.95, -0.96, 8.44], [-3.3, 3.8, 10.11], [-4.95, -0.95, 13.42], [-3.3, 3.81, 15.09], [-4.95, -0.95, 16.75], [-3.3, 3.81, 19.96], [-4.95, -0.95, 21.63], [-3.3, 3.81, 23.3], [-4.95, 2.85, 26.5], [-3.3, 1.9, 28.17], [-4.97, 2.86, 29.8], [-6.59, -1.91, 6.78], [-8.24, -0.96, 8.44], [-6.59, -1.91, 10.11], [-8.25, -0.95, 13.42], [-6.6, -1.9, 15.09], [-8.25, -0.95, 16.75], [-6.6, -1.9, 19.96], [-8.25, -0.95, 21.63], [-6.6, -1.9, 23.3], [-0.0, 5.71, 26.49], [-6.61, 1.9, 28.15], [-0.0, 5.71, 29.82], [-8.24, 0.95, 6.78], [-1.65, 4.76, 8.44], [-8.24, 0.95, 10.11], [-1.65, 4.76, 13.42], [-0.0, 3.81, 15.09], [-1.65, 4.76, 16.75], [-0.0, 3.81, 19.96], [-1.65, 4.76, 21.63], [-0.0, 3.81, 23.3], [-1.65, 2.85, 26.51], [-8.24, -0.96, 28.15], [-1.63, 2.85, 29.82], [-3.33, 2.78, 50.79], [-3.34, -0.09, 50.82], [-3.33, -0.08, 48.94], [-4.71, -1.51, 48.89], [-1.96, 4.2, 48.89], [-3.32, 2.78, 46.84], [-3.34, -0.08, 46.81], [-3.26, -0.08, 44.93], [-4.75, -1.54, 44.79], [-2.02, 4.22, 44.79], [-3.32, 2.76, 42.83], [-3.35, -0.08, 42.7], [-3.26, -0.08, 40.87], [-4.75, -1.54, 40.73], [-2.02, 4.22, 40.73], [-3.32, 2.76, 38.77], [-3.35, -0.08, 38.64], [-3.32, -0.18, 36.76], [-4.71, -1.47, 36.68], [-1.98, 4.25, 36.68], [-3.32, 2.77, 34.65], [-3.36, -0.06, 34.66], [-3.25, -0.08, 32.8], [-4.81, -1.52, 32.67], [-2.07, 4.25, 32.66], [-0.58, -0.08, 50.79], [-0.59, 2.77, 50.82], [-0.58, 2.77, 48.94], [-1.96, 1.34, 48.89], [-7.46, -1.51, 48.89], [-0.57, -0.08, 46.84], [-0.59, 2.77, 46.81], [-0.51, 2.77, 44.93], [-2.0, 1.32, 44.79], [-7.52, -1.49, 44.79], [-0.57, -0.1, 42.83], [-0.6, 2.77, 42.7], [-0.51, 2.77, 40.87], [-2.0, 1.32, 40.73], [-7.52, -1.49, 40.73], [-0.57, -0.1, 38.77], [-0.6, 2.77, 38.64], [-0.58, 2.68, 36.77], [-1.96, 1.39, 36.68], [-7.48, -1.46, 36.68], [-0.57, -0.09, 34.64], [-0.6, 2.78, 34.64], [-0.5, 2.77, 32.79], [-2.05, 1.33, 32.65], [-7.55, -1.48, 32.63], [-6.08, -0.08, 50.79], [-6.09, 2.77, 50.82], [-6.08, 2.77, 48.94], [-7.46, 1.34, 48.89], [-4.71, 1.34, 48.89], [-6.07, -0.08, 46.84], [-6.09, 2.77, 46.81], [-6.01, 2.77, 44.93], [-7.5, 1.32, 44.79], [-4.77, 1.36, 44.79], [-6.07, -0.1, 42.83], [-6.1, 2.77, 42.7], [-6.01, 2.77, 40.87], [-7.5, 1.32, 40.73], [-4.77, 1.36, 40.73], [-6.07, -0.1, 38.77], [-6.1, 2.77, 38.64], [-6.08, 2.68, 36.77], [-7.46, 1.39, 36.68], [-4.73, 1.4, 36.68], [-6.07, -0.09, 34.65], [-6.11, 2.78, 34.65], [-5.99, 2.78, 32.8], [-7.57, 1.33, 32.62], [-4.82, 1.37, 32.65]], "relaxed_positions_A": [[-4.94, 0.95, 6.78], [-6.59, 1.9, 8.44], [-4.95, 0.95, 10.11], [-6.6, 1.9, 13.42], [-4.95, 0.95, 15.09], [-6.6, 1.9, 16.75], [-4.95, 0.95, 19.96], [-6.6, 1.9, 21.63], [-4.95, 0.95, 23.3], [-6.56, -0.02, 26.63], [-4.93, -0.97, 28.31], [-6.56, -0.01, 29.97], [-1.64, 0.95, 6.78], [-3.3, 1.9, 8.44], [-1.65, 0.95, 10.11], [-3.3, 1.9, 13.42], [-1.65, 0.95, 15.09], [-3.3, 1.9, 16.75], [-1.65, 0.95, 19.96], [-3.3, 1.9, 21.63], [-1.65, 0.95, 23.3], [-3.26, -0.01, 26.66], [-1.6, 4.75, 28.32], [-3.27, -0.03, 29.98], [-3.29, 3.8, 6.78], [-4.95, -0.96, 8.44], [-3.3, 3.8, 10.11], [-4.95, -0.95, 13.42], [-3.3, 3.81, 15.09], [-4.95, -0.95, 16.75], [-3.3, 3.81, 19.96], [-4.95, -0.95, 21.63], [-3.3, 3.81, 23.3], [-4.91, 2.84, 26.65], [-3.26, 1.89, 28.33], [-4.94, 2.85, 29.97], [-6.59, -1.91, 6.78], [-8.24, -0.96, 8.44], [-6.59, -1.91, 10.11], [-8.25, -0.95, 13.42], [-6.6, -1.9, 15.09], [-8.25, -0.95, 16.75], [-6.6, -1.9, 19.96], [-8.25, -0.95, 21.63], [-6.6, -1.9, 23.3], [0.03, 5.7, 26.63], [-6.58, 1.88, 28.3], [0.04, 5.7, 29.98], [-8.24, 0.95, 6.78], [-1.65, 4.76, 8.44], [-8.24, 0.95, 10.11], [-1.65, 4.76, 13.42], [0.0, 3.81, 15.09], [-1.65, 4.76, 16.75], [0.0, 3.81, 19.96], [-1.65, 4.76, 21.63], [0.0, 3.81, 23.3], [-1.62, 2.84, 26.66], [-8.2, -0.97, 28.3], [-1.58, 2.84, 29.98], [-3.26, 2.85, 50.78], [-3.27, -0.0, 50.82], [-3.25, -0.0, 48.87], [-4.66, -1.44, 48.9], [-1.89, 4.28, 48.9], [-3.26, 2.85, 46.84], [-3.28, -0.0, 46.91], [-3.2, -0.0, 44.79], [-4.68, -1.45, 44.86], [-1.93, 4.3, 44.86], [-3.25, 2.85, 42.84], [-3.29, -0.0, 42.9], [-3.21, -0.01, 40.77], [-4.68, -1.44, 40.85], [-1.94, 4.3, 40.84], [-3.26, 2.84, 38.82], [-3.28, 0.01, 38.87], [-3.26, -0.1, 36.78], [-4.63, -1.38, 36.83], [-1.91, 4.34, 36.83], [-3.25, 2.84, 34.75], [-3.29, 0.01, 34.84], [-3.17, -0.01, 32.89], [-4.73, -1.45, 32.84], [-1.99, 4.32, 32.83], [-0.54, -0.0, 50.79], [-0.52, 2.85, 50.83], [-0.5, 2.85, 48.94], [-1.89, 1.43, 48.9], [-7.4, -1.43, 48.9], [-0.52, -0.0, 46.84], [-0.52, 2.85, 46.83], [-0.46, 2.86, 44.9], [-1.93, 1.41, 44.86], [-7.43, -1.42, 44.84], [-0.5, -0.0, 42.84], [-0.54, 2.86, 42.82], [-0.46, 2.84, 40.88], [-1.93, 1.41, 40.85], [-7.43, -1.41, 40.83], [-0.5, -0.02, 38.83], [-0.53, 2.87, 38.81], [-0.51, 2.75, 36.87], [-1.89, 1.47, 36.83], [-7.41, -1.38, 36.82], [-0.5, -0.01, 34.75], [-0.54, 2.87, 34.8], [-0.42, 2.86, 32.93], [-1.99, 1.38, 32.83], [-7.49, -1.4, 32.8], [-5.99, -0.0, 50.79], [-6.03, 2.85, 50.83], [-6.0, 2.85, 48.94], [-7.4, 1.42, 48.9], [-4.66, 1.44, 48.9], [-6.0, -0.0, 46.84], [-6.04, 2.85, 46.83], [-5.96, 2.86, 44.9], [-7.43, 1.41, 44.84], [-4.68, 1.44, 44.86], [-6.0, -0.0, 42.84], [-6.04, 2.86, 42.82], [-5.95, 2.84, 40.88], [-7.43, 1.41, 40.83], [-4.68, 1.44, 40.85], [-6.02, -0.02, 38.83], [-6.03, 2.87, 38.81], [-6.01, 2.75, 36.87], [-7.39, 1.48, 36.82], [-4.65, 1.48, 36.83], [-6.01, -0.01, 34.75], [-6.04, 2.87, 34.81], [-5.91, 2.86, 32.94], [-7.49, 1.4, 32.8], [-4.74, 1.45, 32.84]], "largest_force_eV_per_A": 0.021}, "notes_on_the_results": {"warnings": ["The joined cell has rearranged, moving an atom of Se in WSe₂ by 1.9 Å, and another search could end elsewhere.", "Alone, the slab of WSe₂ has rearranged, moving an atom of W by 1.9 Å, much as in the joined cell. Its bare levels are that slab's, and the work is measured against it.", "The film is thin, and has vacuum above it, so one under an electrode could keep more polarisation. Where the cell is wide enough, it may have lost its field by splitting into columns that are polarised in opposite directions, in a pattern that depends on the cell and can differ between the joined cell and the film alone. The comparison with measurements had nearly rigid films, and doesn't test a freed one.", "The pairs of endings were ranked with nearly rigid films, and another could come first if its film were freed too. The standard errors don't allow for that, or for a tie."]}, "run_times": ["structure search with the learned potential PET-MAD and D3 (135 atoms): 282 s on 16 vCPUs (AMD EPYC).", "r²SCAN+rVV10 potentials and edges of a bulk crystal in our DFT code, 2 runs (5 to 6 atoms): 6 to 17 s each on 16 vCPUs (AMD EPYC, Intel Xeon).", "HSE06 band edges of a bulk crystal in our DFT code, 2 runs (5 to 6 atoms): 15 to 19 s each on 16 vCPUs (AMD EPYC, Intel Xeon).", "r²SCAN+rVV10 relaxation of a slab in our DFT code, 2 runs (75 to 135 atoms): 563 to 1,777 s each on 16 vCPUs (AMD EPYC).", "r²SCAN+rVV10 single point of a slab in our DFT code, 2 runs (75 to 135 atoms): 198 to 3,186 s each on 16 vCPUs (AMD EPYC).", "r²SCAN+rVV10 relaxation of a slab in our DFT code, 3 runs (60 to 135 atoms): 79 to 1,181 s each on 16 vCPUs (AMD EPYC, Intel Xeon).", "r²SCAN+rVV10 single point of a slab in our DFT code, 3 runs (60 to 135 atoms): 53 to 328 s each on 16 vCPUs (AMD EPYC, Intel Xeon).", "r²SCAN+rVV10 single point of a slab in our DFT code, 2 runs (135 atoms): 322 to 728 s each on 16 vCPUs (AMD EPYC, Intel Xeon).", "r²SCAN+rVV10 single point of a slab in our DFT code, 3 runs (60 to 75 atoms): 84 to 262 s each on 8 vCPUs (AMD EPYC, Intel Xeon).", "potentials and band edges of a bulk crystal in our DFT code, in r²SCAN+rVV10, 2 runs (5 to 6 atoms): 5 to 8 s each on 16 vCPUs (AMD EPYC, Intel Xeon).", "r²SCAN+rVV10 relaxation of a slab in our DFT code, by its own optimiser, 2 runs (75 to 135 atoms): 21 to 45 s each on one H200.", "HSE06 band edges of WSe₂, at listed points and over the zone, in our DFT code (6 atoms): 14 s on 16 vCPUs (AMD EPYC).", "HSE06 band edges of BaTiO₃, at listed points and over the zone, in our DFT code (5 atoms): 12 s on 16 vCPUs (Intel Xeon)."]}